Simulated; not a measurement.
{"series": "180° walls in a monolayer of GeS", "what_changes": "the strain along x (with y held)", "about": "These values are gathered from the members' own records, and the series may have further members that aren't given here. A pair of members is compared in the methods that have both. The methods disagree on it if two put it in opposite orders, each by more than any stated margin, and it's otherwise too close to tell if one is within that margin. Signs are counted likewise. A percentage is null where the mean size is within the margin. Agreement between methods doesn't show that they're right.", "quantities": [{"quantity": "the lower wall's energy in the wider stripes, in meV/Å", "methods_and_checks": ["Plane-wave PAW DFT in VASP, for free-standing layers with static nuclei, each in its method's own structure. Each layer's type of structure is assumed, and it may never have been made in that form. These walls weren't checked against measurements."], "members": [{"member": "−2% strain", "r²SCAN+rVV10": 176.63, "PBEsol": 46.39, "LDA": 40.53}, {"member": "0% strain", "r²SCAN+rVV10": 175.36, "PBEsol": 62.64, "LDA": 57.01}, {"member": "+2% strain", "r²SCAN+rVV10": 172.58, "PBEsol": 77.99, "LDA": 73.02}, {"member": "+4% strain", "r²SCAN+rVV10": 168.24, "PBEsol": 90.88, "LDA": 87.68}], "agreement": {"margin": 0.1, "all methods": {"on_each_member's_sign": {"agree": 4, "disagree": 0}, "on_each_pair's_order": {"agree": 0, "disagree": 6}}, "PBEsol against r²SCAN+rVV10": {"on_each_member's_sign": {"agree": 4, "disagree": 0}, "on_each_pair's_order": {"agree": 0, "disagree": 6}, "mean_difference": -104.0, "mean_absolute_difference_as_percent_of_the_mean_size": 59.9, "mean_absolute_difference_in_changes_between_members_as_percent_of_their_mean_size": 632.5}, "LDA against r²SCAN+rVV10": {"on_each_member's_sign": {"agree": 4, "disagree": 0}, "on_each_pair's_order": {"agree": 0, "disagree": 6}, "mean_difference": -109.0, "mean_absolute_difference_as_percent_of_the_mean_size": 62.7, "mean_absolute_difference_in_changes_between_members_as_percent_of_their_mean_size": 663.4}}}]}